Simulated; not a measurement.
{"material": "Fd-3m Ge(100) on I4mm BaSrTi₂O₆(110) [perovskite (100)]", "family": "junctions of semiconductors and insulators", "design": {"substrate": "BaSrTi2O6", "film": "Ge", "fit": 1}, "method": "One abrupt interface between two stoichiometric slabs in vacuum, at 0 K, with the film strained to the substrate. Indices are on the axes of each space group's standard setting. Each crystal was relaxed beforehand in r²SCAN+rVV10 in VASP. The learned potential PET-MAD ranked its faces and endings, and with D3 chose the arrangement, and but for magnetic metals and some other magnets set the film's thinning and inner displacements and each slab's far face, which DFT holds as they are. r²SCAN+rVV10 in our DFT code (PAW, 480 eV, dipole correction) relaxed up to 6 Å on each side of the interface, and the same atoms of each slab alone, for up to three pairs of endings. The values are those of the pair with the highest work of separation less the cost of its two cuts, which is the potential's less what the bare slabs gain in DFT. Band edges are those of the unstrained bulk crystals in HSE06, plus any spin–orbit shift from r²SCAN in VASP, lined up by the atoms' potentials in each slab's middle, and followed to the interface along any field there.", "check_against_measurements": {"summary": "The valence offsets were compared with published measurements on 103 pairs, whatever face was measured, and the conduction offsets on 40, many of them derived from measured gaps. They were 0.91 and 0.93 eV off (root mean square). Half of the valence offsets were within 0.38 eV, but 19 missed by over 1 eV, and the worst by 3.9 eV. Sorted afterwards, those with a face that is said to be made neutral by a partly filled plane, or with a warning of a field, did no better than predicting no change, and those with a gap of over 6 eV were about 1.2 eV off. The work and the dipole are unchecked. About a fifth of the library was added after this comparison: most of its magnets, ordered alloys and semimetals, every crystal of over 24 atoms, and those with Pr, Nd or a noble gas.", "properties": {"valence offset": {"bar": "missed, with a mean error in a change of 0.92 eV, against a bar of 0.35 and 1.76 for predicting no change", "least_change_taken_as_resolved": "0.95 eV"}, "conduction offset": {"bar": "missed, with a mean error in a change of 0.70 eV, against a bar of 0.35 and 1.42 for predicting no change", "least_change_taken_as_resolved": "0.95 eV"}}}, "known_limit": "Our DFT code often warns that a k-mesh, which is shifted off Γ, lacks the crystal's symmetry. For 107 bulk crystals with that warning, the HSE06 gaps were within 0.1 eV of VASP's. Its effect on the slabs is untested.", "warnings": ["BaSrTi₂O₆ is a small ordered cell, which stands for a crystal whose mixed atoms are usually disordered. Its gap and band edges may differ from a random one's by a few tenths of an eV.", "Nothing tests how far the two crystals would react in time, or whether this interface could be grown. Other faces, endings or oxygen contents can give very different values."], "caution": "Some of these results are doubtful; see the notes after them.", "substrate": {"formula": "BaSrTi2O6", "space_group": "I4mm", "lattice_lengths_A": [5.577, 5.577, 7.928], "face": "(110)", "cells_in_the_ending": 1, "outer_planes_before_relaxing": "Ti₂O₄, BaSrO₂ at 2.0 Å", "on_the_relaxed_bare_face": "each element's outermost atom lies at a depth of 0.0 Å for O, 0.1 Å for Ti, 1.8 Å for Sr and 1.9 Å for Ba", "hse06_gap_eV": 3.31, "r2scan_rvv10_gap_without_spin_orbit_coupling_eV": 2.23, "spin_orbit_coupling_included": true, "bare_ionisation_energy_eV": 7.32, "bare_electron_affinity_eV": 4.01}, "film": {"formula": "Ge", "space_group": "Fd-3m", "lattice_lengths_A": [5.658, 5.658, 5.658], "face": "(100)", "cells_in_the_ending": 1, "outer_planes_before_relaxing": "Ge, Ge at 1.4 Å, Ge at 2.8 Å", "note": "The lattice lengths are the unstrained crystal's, and the bare levels the strained film's.", "hse06_gap_eV": 0.67, "r2scan_rvv10_gap_without_spin_orbit_coupling_eV": 0.44, "spin_orbit_coupling_included": true, "bare_ionisation_energy_eV": 4.54, "bare_electron_affinity_eV": 3.87}, "fit": "2 cells of Ge(100) on 1 of BaSrTi₂O₆(110), with [010] along [1-11], in 31.3 Å² and 86 atoms; the film is strained by −0.9% and −1.4% in the plane and +1.2% along its normal", "values": {"valence_offset_eV": 3.22, "conduction_offset_eV": 0.59, "work_of_separation_J_per_m2": 0.98, "shortest_distance_across_A": 1.99, "interface_dipole_eV": 0.45, "alignment": "staggered (type II), with the lower conduction edge in BaSrTi₂O₆ and the higher valence edge in Ge"}, "standard_errors": {"valence_offset_eV": 0.2, "conduction_offset_eV": 0.2, "interface_dipole_eV": 0.2}, "definitions": {"valence_offset_eV": "The film's valence edge less the substrate's.", "conduction_offset_eV": "The film's conduction edge less the substrate's.", "work_of_separation_J_per_m2": "The energy to part the interface into two relaxed slabs, with the film still strained.", "shortest_distance_across_A": "The shortest distance between an atom of the substrate and one of the film.", "interface_dipole_eV": "How far joining raises the film's levels against the substrate's, from where a common vacuum level puts them.", "standard_errors": "Rough allowances for tied endings, a field in a slab, charge in r²SCAN's bands or a semimetal's gap on the k-mesh. They aren't statistical, and leave out the method's own error."}, "search": ["the learned potential PET-MAD, with D3's dispersion, relaxed 32 placings of 2 pairs of endings, and has a work of separation of 0.90 J/m² for this one", "BaSrTi₂O₆ ends, before relaxing and in one cell of its face, in Ti₂O₄, BaSrO₂ at 2.0 Å", "Ge ends, before relaxing and in one cell of its face, in Ge, Ge at 1.4 Å, Ge at 2.8 Å", "BaSrTi₂O₆'s indices are on its ordered cell's axes, and its (110) is the (100) face of its parent perovskite", "the far face of Ge, away from the interface, is capped with hydrogen, which the count of atoms includes"], "other_endings": ["in the same DFT with BaSrTi₂O₆ ending in BaSrO₂, Ti₂O₄ at 2.0 Å, which ranks 0.16 J/m² behind: valence offset +3.35 eV, conduction offset +0.72 eV, dipole +3.71 eV and work of separation 0.83 J/m², with a bare ionisation energy of 4.18 eV for BaSrTi₂O₆ and Ge–O nearest across (its joined cell's furthest atom, of Ge, moved 0.89 Å; less sure, for a field in a slab, charge in r²SCAN's own bands and states deep in a bare slab's gap)"], "bonding": "shortest distance across 1.99 Å (Ge–O, the film's atom first); contacts within 1.17 times their covalent radii and 0.7 Å of both atoms' shortest: Ge–O 6.4 per nm² at 1.99 Å, Ge–Ti 6.4 per nm² at 2.57 Å", "structure": {"cell_A": [[5.592, 0.0, 0.0], [-0.029, 5.591, 0.0], [0.0, 0.0, 56.0]], "symbols": "Ba Sr O O O Ti Ti O O O Ba Sr O O O Ti Ti O O O Ba Sr O O O Ti Ti O O O Ba Sr O O O Ti Ti O O O Ba Sr O O O Ti Ti O O O Ge Ge Ge Ge Ge Ge Ge Ge Ge Ge Ge Ge Ge Ge Ge Ge H H Ge Ge Ge Ge Ge Ge Ge Ge Ge Ge Ge Ge Ge Ge Ge Ge H H", "substrate_atoms": 50, "positions_from_the_learned_potential_A": [[2.77, 2.82, 7.01], [0.0, 0.01, 7.3], [2.72, 0.03, 7.02], [5.54, 2.87, 7.02], [1.34, 4.23, 8.97], [2.79, 0.01, 8.92], [-0.01, 2.8, 8.92], [4.12, 4.24, 8.95], [1.35, 1.45, 8.95], [4.15, 1.43, 8.93], [5.57, 0.02, 10.98], [2.78, 2.81, 10.97], [5.51, 2.84, 10.95], [2.75, 0.06, 10.95], [4.13, 1.45, 12.9], [-0.01, 2.79, 12.91], [2.77, 5.59, 12.91], [1.33, 1.46, 12.91], [4.11, 4.25, 12.91], [1.32, 4.25, 12.91], [2.76, 2.82, 14.88], [5.58, 0.01, 14.88], [2.74, 0.05, 14.88], [5.53, 2.85, 14.88], [1.32, 4.25, 16.85], [2.77, 5.59, 16.85], [-0.01, 2.79, 16.85], [4.11, 4.25, 16.85], [1.33, 1.46, 16.85], [4.13, 1.45, 16.86], [5.57, 0.02, 18.82], [2.77, 2.8, 18.82], [5.52, 2.84, 18.82], [2.75, 0.06, 18.82], [4.18, 1.43, 20.81], [5.49, 2.85, 20.75], [2.71, 0.05, 20.75], [1.39, 1.43, 20.79], [4.15, 4.21, 20.8], [1.35, 4.24, 20.81], [2.7, 2.83, 22.76], [5.46, 0.07, 22.73], [2.82, 0.03, 22.77], [5.58, 2.82, 22.76], [1.47, 4.14, 24.93], [2.58, 0.06, 24.67], [5.39, 2.88, 24.67], [4.26, 4.25, 24.65], [1.32, 1.31, 24.65], [4.18, 1.45, 24.9], [2.88, 5.58, 48.01], [1.48, 1.37, 46.63], [0.07, 5.56, 45.2], [1.47, 4.16, 43.77], [2.86, 5.56, 42.33], [4.27, 4.16, 40.91], [2.88, 2.77, 39.47], [1.47, 4.16, 38.04], [2.86, 5.56, 36.61], [1.49, 1.37, 35.18], [0.07, 5.56, 33.75], [1.47, 4.16, 32.32], [2.86, 5.57, 30.88], [1.54, 1.43, 29.45], [0.19, 0.01, 27.98], [1.06, 3.68, 26.78], [2.06, 4.75, 48.99], [3.76, 0.84, 48.94], [0.1, 2.78, 48.01], [4.27, 4.16, 46.63], [2.88, 2.76, 45.2], [4.28, 1.37, 43.77], [0.08, 2.77, 42.33], [1.49, 1.37, 40.91], [0.07, 5.56, 39.47], [4.28, 1.37, 38.04], [0.08, 2.77, 36.61], [4.27, 4.16, 35.18], [2.88, 2.77, 33.75], [4.28, 1.37, 32.32], [0.08, 2.77, 30.88], [4.33, 4.23, 29.44], [2.97, 2.8, 28.01], [3.86, 0.91, 26.75], [4.87, 1.96, 48.99], [0.95, 3.64, 48.94]], "relaxed_positions_A": [[2.77, 2.82, 7.01], [0.0, 0.01, 7.3], [2.72, 0.03, 7.02], [5.54, 2.87, 7.02], [1.34, 4.23, 8.97], [2.79, 0.01, 8.92], [-0.01, 2.8, 8.92], [4.12, 4.24, 8.95], [1.35, 1.45, 8.95], [4.15, 1.43, 8.93], [5.57, 0.02, 10.98], [2.78, 2.81, 10.97], [5.51, 2.84, 10.95], [2.75, 0.06, 10.95], [4.13, 1.45, 12.9], [-0.01, 2.79, 12.91], [2.77, 5.59, 12.91], [1.33, 1.46, 12.91], [4.11, 4.25, 12.91], [1.32, 4.25, 12.91], [2.76, 2.82, 14.88], [5.58, 0.01, 14.88], [2.74, 0.05, 14.88], [5.53, 2.85, 14.88], [1.32, 4.25, 16.85], [2.77, 5.59, 16.85], [-0.01, 2.79, 16.85], [4.11, 4.25, 16.85], [1.33, 1.46, 16.85], [4.13, 1.45, 16.86], [5.57, 0.02, 18.82], [2.77, 2.8, 18.82], [5.52, 2.84, 18.82], [2.75, 0.06, 18.82], [4.19, 1.43, 20.81], [5.47, 2.84, 20.79], [2.68, 0.04, 20.78], [1.39, 1.42, 20.79], [4.16, 4.21, 20.79], [1.37, 4.23, 20.8], [2.7, 2.82, 22.78], [5.46, 0.04, 22.78], [2.82, 0.02, 22.77], [5.57, 2.83, 22.76], [1.43, 4.15, 24.85], [2.59, 0.05, 24.69], [5.38, 2.86, 24.69], [4.22, 4.21, 24.68], [1.32, 1.31, 24.66], [4.18, 1.41, 24.83], [2.9, 5.62, 47.95], [1.5, 1.41, 46.57], [0.09, 5.6, 45.14], [1.49, 4.2, 43.71], [2.88, 5.6, 42.27], [4.29, 4.2, 40.85], [2.9, 2.81, 39.41], [1.49, 4.2, 37.98], [2.88, 5.6, 36.55], [1.51, 1.41, 35.12], [0.09, 5.6, 33.69], [1.49, 4.2, 32.26], [2.88, 5.6, 30.83], [1.56, 1.47, 29.41], [0.21, 0.06, 27.94], [1.06, 3.71, 26.76], [2.08, 4.79, 48.92], [3.78, 0.88, 48.88], [0.12, 2.82, 47.95], [4.29, 4.2, 46.57], [2.9, 2.8, 45.14], [4.3, 1.41, 43.71], [0.1, 2.81, 42.27], [1.51, 1.41, 40.85], [0.09, 5.6, 39.41], [4.3, 1.41, 37.98], [0.1, 2.81, 36.55], [4.29, 4.2, 35.12], [2.9, 2.81, 33.69], [4.3, 1.41, 32.26], [0.1, 2.81, 30.83], [4.35, 4.27, 29.41], [2.99, 2.85, 27.95], [3.86, 0.93, 26.74], [4.89, 2.0, 48.92], [0.97, 3.68, 48.88]], "largest_force_eV_per_A": 0.046}, "notes_on_the_results": {"warnings": ["Alone, the slab of Ge has states deep in its gap, as a face that isn't fully reconstructed does. Its bare levels, the dipole and the work may therefore be far from a real surface's, and so may the line-up where the crystals hardly bond.", "In r²SCAN's narrower gaps the two crystals' bands overlap, so charge that passes between them may make the offsets too small."]}, "run_times": ["structure search with the learned potential PET-MAD and D3 (86 atoms): 240 s on 16 vCPUs (AMD EPYC).", "r²SCAN+rVV10 potentials and edges of a bulk crystal in our DFT code, 2 runs (2 to 10 atoms): 3 to 10 s each on 16 vCPUs (AMD EPYC).", "HSE06 band edges of a bulk crystal in our DFT code, 2 runs (2 to 10 atoms): 4 to 11 s each on 16 vCPUs (AMD EPYC).", "r²SCAN+rVV10 relaxation of a slab in our DFT code, 5 runs (36 to 86 atoms): 58 to 308 s each on 16 vCPUs (AMD EPYC).", "r²SCAN+rVV10 single point of a slab in our DFT code, 5 runs (36 to 86 atoms): 18 to 104 s each on 16 vCPUs (AMD EPYC)."]}